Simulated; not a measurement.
{"subject": "Diffusion of the Sc vacancy along the coincidence interface of Al3Sc(111) with O-terminated α-quartz SiO2(0001)", "series": ["Vacancies, alone or with a guest, diffusing along the coincidence interface of Al3Sc(111) with O-terminated α-quartz SiO2(0001), in which the moving element changes", "Diffusion of the Sc vacancy along interfaces of Al3Sc (L12), in which the liner or cap changes"], "method": "Plane-wave PAW r²SCAN, at a cutoff of 540 eV, with no spin–orbit coupling, zero-point energy, tunnelling or entropy. The periodic cell has 148 sites and one defect, 10.0 Å from its images. Its size is fixed, as are the atoms at its second interface, 15.5 Å away through the Al3Sc and 10.6 Å on the other side. The perfect crystal's cell has 108 sites, and meshes that are about as dense. A learned potential proposed the defect's forms and the hops between them, some of several atoms at once, from 4.5 Å into the Al3Sc, where heights are negative, to 1.0 Å beyond the interface. An optimiser of ours then relaxed on r²SCAN's forces the forms that might be lowest, and the forms and saddles of the lowest routes, aiming at 0.03 eV/Å, on 4 k-points and with a Gaussian smearing of 0.25 eV. Those runs had no spin. Hops in which atoms pass from site to site in a ring round the cell, or that take an antisite about half its width from the rest of the defect, were left out. Each relaxed hop was traced from end to end, in steps that move no atom by more than about 1 Å, so a short one may have no points but its ends and its top. No frequencies were calculated. Each energy is a single point on 27 k-points, with a search for lower electronic states, extrapolated from a smearing of 0.15 eV. There the program solves a few k-points and interpolates to the rest, and the search's trials take a coarser mesh. The other methods are such single points on r²SCAN's deciding structures, on 27 k-points, scaled to their own volume of Al3Sc: PBEsol (510 eV, lengths × 0.9961) and RPBE (510 eV, lengths × 1.0128). Lengths, charges and moments are r²SCAN's. A route is a chain of hops that carries the defect on without end, at least partly along the named direction, and its migration barrier is its highest point over that defect's lowest form. Either element could hop into the vacancy, making antisites near it (up to three in the search's starts), so the defect is any such group that lacks one Sc atom, and it travels whole. Routes that need a second vacancy are left out. The clean interface has the crystal's composition, and a strongly bound defect may mean that a real one doesn't. Each migration barrier counts from the lowest state in its own cell, so where the interface binds the mover it can have a higher one than the crystal and still carry more.", "known_errors": "In random cases without a gap, a second search, twice as hard and on another potential, changed the easiest direction's value by 0.03 eV on average (2% of the mean value), and by over 0.1 eV in 4 of 32, and the other direction's by 0.02 eV on average (1% of the mean value), and by over 0.1 eV in 3 of 32. In tests, mostly of metals' grain boundaries, a new search in a cell of about twice the area changed the easiest direction's value by 0.15 eV on average (8% of the mean value), and by over 0.1 eV in 7 of 12, and the other direction's by 0.13 eV on average (6% of the mean value), and by over 0.1 eV in 3 of 11. One ordered boundary or interface at 0 K isn't a real one, which is more disordered and has many routes. ", "lab_check": "This sort missed its lab check, of activation energies along wires' interfaces. Differences between liners or caps were off by 0.39 eV, or 128% of their measured size. Real liners and caps are often amorphous, and ours are crystals.", "clean_interface": {"method": "r²SCAN", "surface_cells_of_wire_and_partner": [3, 4], "angle_between_their_shortest_lattice_vectors_deg": 30.0, "wire_strain_percent": 0, "partner_principal_strains_percent": [1.7, 1.7], "wire_thickness_A": 15.5, "partner_thickness_A": 10.6, "wire_atoms_in_a_full_layer": 12, "wire_atoms_added_at_the_interface": 8, "wires_outer_layers": [{"atoms": 8, "spacing_from_the_partners_first_layer_A": 1.27}], "pairs_across_the_interface": {"Al-O": {"shortest_A": 1.75, "within_2.24_A": {"pairs_per_nm2": 10.4, "mean_A": 1.86}}, "Al-Si": {"shortest_A": 2.98}, "Sc-O": {"shortest_A": 2.05, "within_2.83_A": {"pairs_per_nm2": 6.9, "mean_A": 2.21}}, "Sc-Si": {"shortest_A": 3.06, "within_3.37_A": {"pairs_per_nm2": 2.3, "mean_A": 3.07}}}, "work_of_parting_one_layer_within_the_wire_J_m2": 2.08, "partner": "Every layer of it has distorted, by 0.23 to 0.9 Å.", "found_by": "learned potentials' searches over translations and the number of the wire's formula units, with the lowest forms relaxed in r²SCAN. The orientation and termination were chosen, and the interface was kept sharp."}, "in_the_perfect_crystal": [{"defect": "the Sc vacancy", "searched": {"PET-MAD": {"starts": 95, "forms": 62, "paths": 66}, "r²SCAN": {"forms": 9, "paths": 3}}, "forms": [{"form": "A", "emptiest_Sc_site_before_it_was_emptied": {"neighbours_A": {"Al": [2.89, 2.89, 2.89, 2.89, 2.89, 2.89, 2.89, 2.89, 2.89, 2.89, 2.89, 2.89]}, "next_atom_beyond_those_A": 4.09, "Voronoi_volume_A3": 17.1}, "nearest_atom_to_that_site_now_A": 2.82, "over_the_lowest_form_eV": {"r²SCAN": 0.0}}, {"form": "B", "antisites": ["Al on Sc, 2.9 Å from the empty site"], "element_of_the_empty_site": "Al", "emptiest_Al_site_before_it_was_emptied": {"neighbours_A": {"Al": [2.89, 2.89, 2.89, 2.89, 2.89, 2.89, 2.89, 2.89], "Sc": [2.89, 2.89, 2.89, 2.89]}, "next_atom_beyond_those_A": 4.09, "Voronoi_volume_A3": 17.1}, "nearest_atom_to_that_site_now_A": 2.63, "over_the_lowest_form_eV": {"r²SCAN": 1.62}}, {"form": "C", "antisites": ["Al on Sc, 5.0 Å from the empty site"], "element_of_the_empty_site": "Al", "emptiest_Al_site_before_it_was_emptied": {"neighbours_A": {"Al": [2.89, 2.89, 2.89, 2.89, 2.89, 2.89, 2.89, 2.89], "Sc": [2.89, 2.89, 2.89, 2.89]}, "next_atom_beyond_those_A": 4.09, "Voronoi_volume_A3": 17.1}, "nearest_atom_to_that_site_now_A": 2.86, "over_the_lowest_form_eV": {"r²SCAN": 1.8}}, {"form": "D", "antisites": ["Al on Sc, 4.1 Å from the empty site", "Sc on Al, 2.9 Å from the empty site"], "element_of_the_empty_site": "Sc", "emptiest_Sc_site_before_it_was_emptied": {"neighbours_A": {"Al": [2.89, 2.89, 2.89, 2.89, 2.89, 2.89, 2.89, 2.89, 2.89, 2.89, 2.89, 2.89]}, "next_atom_beyond_those_A": 4.09, "Voronoi_volume_A3": 17.1}, "nearest_atom_to_that_site_now_A": 2.64, "over_the_lowest_form_eV": {"r²SCAN": 2.86}}, {"form": "E", "antisites": ["Al on Sc, 4.1 Å from the empty site", "Sc on Al, 5.0 Å from the empty site"], "element_of_the_empty_site": "Sc", "emptiest_Sc_site_before_it_was_emptied": {"neighbours_A": {"Al": [2.89, 2.89, 2.89, 2.89, 2.89, 2.89, 2.89, 2.89, 2.89, 2.89, 2.89, 2.89]}, "next_atom_beyond_those_A": 4.09, "Voronoi_volume_A3": 17.1}, "nearest_atom_to_that_site_now_A": 2.8, "over_the_lowest_form_eV": {"r²SCAN": 2.98}}, {"form": "F", "antisites": ["Al on Sc, 5.8 Å from the empty site", "Sc on Al, 2.9 Å from the empty site"], "element_of_the_empty_site": "Sc", "emptiest_Sc_site_before_it_was_emptied": {"neighbours_A": {"Al": [2.89, 2.89, 2.89, 2.89, 2.89, 2.89, 2.89, 2.89, 2.89, 2.89, 2.89, 2.89]}, "next_atom_beyond_those_A": 4.09, "Voronoi_volume_A3": 17.1}, "nearest_atom_to_that_site_now_A": 2.76, "over_the_lowest_form_eV": {"r²SCAN": 3.02}}, {"form": "G", "antisites": ["Al on Sc, 5.8 Å from the empty site", "Sc on Al, 5.0 Å from the empty site"], "element_of_the_empty_site": "Sc", "emptiest_Sc_site_before_it_was_emptied": {"neighbours_A": {"Al": [2.89, 2.89, 2.89, 2.89, 2.89, 2.89, 2.89, 2.89, 2.89, 2.89, 2.89, 2.89]}, "next_atom_beyond_those_A": 4.09, "Voronoi_volume_A3": 17.1}, "nearest_atom_to_that_site_now_A": 2.8, "over_the_lowest_form_eV": {"r²SCAN": 3.03}}, {"form": "H", "antisites": ["Al on Sc, 4.1 Å from the empty site", "Sc on Al, 2.9 Å from the empty site"], "element_of_the_empty_site": "Sc", "emptiest_Sc_site_before_it_was_emptied": {"neighbours_A": {"Al": [2.89, 2.89, 2.89, 2.89, 2.89, 2.89, 2.89, 2.89, 2.89, 2.89, 2.89, 2.89]}, "next_atom_beyond_those_A": 4.09, "Voronoi_volume_A3": 17.1}, "nearest_atom_to_that_site_now_A": 2.55, "over_the_lowest_form_eV": {"r²SCAN": 3.15}}, {"form": "I", "antisites": ["Al on Sc, 2.9 Å from the empty site", "Al on Sc, 2.9 Å from the empty site", "Sc on Al, 4.1 Å from the empty site"], "element_of_the_empty_site": "Al", "emptiest_Al_site_before_it_was_emptied": {"neighbours_A": {"Al": [2.89, 2.89, 2.89, 2.89, 2.89, 2.89, 2.89, 2.89], "Sc": [2.89, 2.89, 2.89, 2.89]}, "next_atom_beyond_those_A": 4.09, "Voronoi_volume_A3": 17.1}, "nearest_atom_to_that_site_now_A": 2.54, "over_the_lowest_form_eV": {"r²SCAN": 3.81}}], "main_hops": [{"hop": 1, "between_forms": ["A", "B"], "atoms_that_move_A": [["Al", 2.56]], "Al_at_the_top": {"neighbours_A": {"Al": [2.62, 2.62, 2.62, 2.62, 2.92, 2.92]}, "next_atom_beyond_those_A": 3.34, "Voronoi_volume_A3": 20.1}, "top_over_its_two_ends_eV": {"r²SCAN": [1.69, 0.07]}, "top_over_the_lowest_form_eV": {"r²SCAN": 1.69}}, {"hop": 2, "between_forms": ["D", "B"], "atoms_that_move_A": [["Sc", 2.65]], "Sc_at_the_top": {"neighbours_A": {"Al": [2.69, 2.69, 2.72, 2.72, 2.99, 3.11, 3.22], "Sc": [3.3]}, "next_atom_beyond_those_A": 3.64, "Voronoi_volume_A3": 21.7, "Bader_charge_e": 1.27}, "top_over_its_two_ends_eV": {"r²SCAN": [0.47, 1.71]}, "top_over_the_lowest_form_eV": {"r²SCAN": 3.33}}, {"hop": 3, "between_forms": ["I", "D"], "atoms_that_move_A": [["Al", 2.39]], "Al_at_the_top": {"neighbours_A": {"Al": [2.61, 2.61, 2.64, 2.64, 2.93, 3.19], "Sc": [2.89]}, "next_atom_beyond_those_A": 3.32, "Voronoi_volume_A3": 20.2}, "top_over_its_two_ends_eV": {"r²SCAN": [0.07, 1.02]}, "top_over_the_lowest_form_eV": {"r²SCAN": 3.88}}], "lowest_route_in_any_direction": {"hops_in_a_repeat": 6, "repeat_A": 4.09, "highest_hop": 3, "migration_barrier_eV": {"r²SCAN": 3.88, "PBEsol": 3.52, "RPBE": 3.23}}}], "at_the_interface": [{"defect": "the Sc vacancy", "searched": {"PET-MAD": {"starts": 787, "forms": 308, "paths": 245}, "r²SCAN": {"forms": 23, "paths": 13, "further_tops_looked_at": 16}}, "forms": [{"form": "A", "atoms_between_sites": ["Al", "Al"], "element_of_the_empty_site": "Al", "emptiest_Al_site_before_it_was_emptied": {"height_A": -0.95, "neighbours_A": {"O": [1.94]}, "next_atom_beyond_those_A": 2.59, "Voronoi_volume_A3": 16.2}, "nearest_atom_to_that_site_now_A": 1.8, "host_atoms_well_off_their_sites": 2, "over_the_lowest_form_eV": {"r²SCAN": 0.0}}, {"form": "B", "antisites": ["Al on Sc, 3.3 Å from the empty site"], "atoms_between_sites": ["O"], "element_of_the_empty_site": "Al", "emptiest_Al_site_before_it_was_emptied": {"height_A": -0.8, "neighbours_A": {"O": [1.89]}, "next_atom_beyond_those_A": 2.56, "Voronoi_volume_A3": 19.0}, "nearest_atom_to_that_site_now_A": 2.43, "over_the_lowest_form_eV": {"r²SCAN": 0.31}}, {"form": "C", "emptiest_Sc_site_before_it_was_emptied": {"height_A": -0.19, "neighbours_A": {"O": [2.05, 2.13, 2.19]}, "next_atom_beyond_those_A": 2.6, "Voronoi_volume_A3": 17.0}, "nearest_atom_to_that_site_now_A": 1.95, "host_atoms_well_off_their_sites": 1, "over_the_lowest_form_eV": {"r²SCAN": 0.36}}, {"form": "D", "atoms_between_sites": ["Al", "O"], "element_of_the_empty_site": "Al", "emptiest_Al_site_before_it_was_emptied": {"height_A": -0.95, "neighbours_A": {"O": [1.94]}, "next_atom_beyond_those_A": 2.59, "Voronoi_volume_A3": 16.2}, "nearest_atom_to_that_site_now_A": 1.84, "host_atoms_well_off_their_sites": 1, "over_the_lowest_form_eV": {"r²SCAN": 0.39}}, {"form": "E", "atoms_between_sites": ["Al", "O", "O"], "element_of_the_empty_site": "Al", "emptiest_Al_site_before_it_was_emptied": {"height_A": -0.95, "neighbours_A": {"O": [1.94]}, "next_atom_beyond_those_A": 2.59, "Voronoi_volume_A3": 16.2}, "nearest_atom_to_that_site_now_A": 2.04, "host_atoms_well_off_their_sites": 1, "over_the_lowest_form_eV": {"r²SCAN": 0.51}}, {"form": "F", "antisites": ["Al on Sc, 5.0 Å from the empty site"], "atoms_between_sites": ["Al", "Al", "O", "O"], "element_of_the_empty_site": "Al", "emptiest_Al_site_before_it_was_emptied": {"height_A": -0.8, "neighbours_A": {"O": [1.89]}, "next_atom_beyond_those_A": 2.56, "Voronoi_volume_A3": 19.0}, "nearest_atom_to_that_site_now_A": 1.91, "host_atoms_well_off_their_sites": 1, "over_the_lowest_form_eV": {"r²SCAN": 0.6}}, {"form": "G", "emptiest_Sc_site_before_it_was_emptied": {"height_A": -0.59, "neighbours_A": {"O": [2.06, 2.2]}, "next_atom_beyond_those_A": 2.79, "Voronoi_volume_A3": 18.4}, "nearest_atom_to_that_site_now_A": 1.9, "host_atoms_well_off_their_sites": 1, "over_the_lowest_form_eV": {"r²SCAN": 0.73}}, {"form": "H", "emptiest_Sc_site_before_it_was_emptied": {"height_A": -0.59, "neighbours_A": {"O": [2.06, 2.2]}, "next_atom_beyond_those_A": 2.79, "Voronoi_volume_A3": 18.4}, "nearest_atom_to_that_site_now_A": 2.04, "over_the_lowest_form_eV": {"r²SCAN": 0.87}}, {"form": "I", "emptiest_Sc_site_before_it_was_emptied": {"height_A": -0.59, "neighbours_A": {"O": [2.06, 2.2]}, "next_atom_beyond_those_A": 2.79, "Voronoi_volume_A3": 18.4}, "nearest_atom_to_that_site_now_A": 1.87, "host_atoms_well_off_their_sites": 5, "over_the_lowest_form_eV": {"r²SCAN": 0.96}}, {"form": "J", "antisites": ["Al on Sc, 2.9 Å from the empty site"], "atoms_between_sites": ["Al", "O", "Sc"], "element_of_the_empty_site": "Al", "emptiest_Al_site_before_it_was_emptied": {"height_A": -0.95, "neighbours_A": {"O": [1.94]}, "next_atom_beyond_those_A": 2.59, "Voronoi_volume_A3": 16.2}, "nearest_atom_to_that_site_now_A": 1.57, "host_atoms_well_off_their_sites": 1, "over_the_lowest_form_eV": {"r²SCAN": 0.96}}, {"form": "K", "emptiest_Sc_site_before_it_was_emptied": {"height_A": -0.59, "neighbours_A": {"O": [2.06, 2.2]}, "next_atom_beyond_those_A": 2.79, "Voronoi_volume_A3": 18.4}, "nearest_atom_to_that_site_now_A": 2.25, "host_atoms_well_off_their_sites": 2, "over_the_lowest_form_eV": {"r²SCAN": 0.99}}, {"form": "L", "antisites": ["Al on Sc, 2.8 Å from the empty site"], "element_of_the_empty_site": "Al", "emptiest_Al_site_before_it_was_emptied": {"height_A": -0.6, "neighbours_A": {"O": [1.83, 1.89]}, "next_atom_beyond_those_A": 2.59, "Voronoi_volume_A3": 15.4}, "nearest_atom_to_that_site_now_A": 1.89, "over_the_lowest_form_eV": {"r²SCAN": 1.01}}, {"form": "M", "antisites": ["Al on Sc, 2.8 Å from the empty site"], "atoms_between_sites": ["Al", "Al", "O", "Sc"], "element_of_the_empty_site": "Al", "emptiest_Al_site_before_it_was_emptied": {"height_A": -0.6, "neighbours_A": {"O": [1.83, 1.89]}, "next_atom_beyond_those_A": 2.59, "Voronoi_volume_A3": 15.4}, "nearest_atom_to_that_site_now_A": 1.92, "host_atoms_well_off_their_sites": 2, "over_the_lowest_form_eV": {"r²SCAN": 1.18}}], "main_hops": [{"hop": 1, "between_forms": ["K", "C"], "atoms_that_move_A": [["Sc", 3.41]], "Sc_at_the_top": {"height_A": -0.51, "neighbours_A": {"O": [2.21, 2.54, 2.77, 2.88], "Al": [2.84], "Si": [2.85]}, "next_atom_beyond_those_A": 3.01, "Voronoi_volume_A3": 19.4}, "top": "A saddle that converged only to 0.24 eV/Å.", "top_over_its_two_ends_eV": {"r²SCAN": [0.39, 1.02]}, "top_over_the_lowest_form_eV": {"r²SCAN": 1.38}}, {"hop": 2, "between_forms": ["L", "H"], "atoms_that_move_A": [["Al", 2.09]], "Al_at_the_top": {"height_A": -0.64, "neighbours_A": {"O": [1.69]}, "next_atom_beyond_those_A": 2.56, "Voronoi_volume_A3": 18.3}, "top_over_its_two_ends_eV": {"r²SCAN": [0.5, 0.65]}, "top_over_the_lowest_form_eV": {"r²SCAN": 1.51}}, {"hop": 3, "between_forms": ["J", "I"], "atoms_that_move_A": [["Al", 2.52], ["Al", 2.03], ["Sc", 1.16], ["O", 1.09], ["Al", 1.05], ["O", 0.87], ["O", 0.81]], "Al_at_the_top": {"height_A": -1.01, "neighbours_A": {"O": [1.8]}, "next_atom_beyond_those_A": 2.61, "Voronoi_volume_A3": 19.4}, "top_over_its_two_ends_eV": {"r²SCAN": [0.87, 0.87]}, "top_over_the_lowest_form_eV": {"r²SCAN": 1.83}}, {"hop": 4, "between_forms": ["J", "M"], "atoms_that_move_A": [["Sc", 3.64]], "Sc_at_the_top": {"height_A": -1.17, "neighbours_A": {"O": [2.1, 2.12]}, "next_atom_beyond_those_A": 2.52, "Voronoi_volume_A3": 18.3}, "top_over_its_two_ends_eV": {"r²SCAN": [1.66, 1.44]}, "top_over_the_lowest_form_eV": {"r²SCAN": 2.62}}], "lowest_route_along_[10-1]": {"hops_in_a_repeat": 9, "repeat_A": {"[10-1]": 8.67, "[-12-1]": 5.01}, "highest_hop": 4, "migration_barrier_eV": {"r²SCAN": 2.62, "PBEsol": 2.42, "RPBE": 2.34}}, "lowest_route_along_[-12-1]": {"hops_in_a_repeat": 9, "repeat_A": {"[10-1]": 8.67, "[-12-1]": 5.01}, "highest_hop": 4, "migration_barrier_eV": {"r²SCAN": 2.62, "PBEsol": 2.42, "RPBE": 2.34}}}], "result": {"in the perfect crystal": {"migration_barrier_eV": {"r²SCAN": 3.88, "PBEsol": 3.52, "RPBE": 3.23}}, "along [10-1]": {"migration_barrier_eV": {"r²SCAN": 2.62, "PBEsol": 2.42, "RPBE": 2.34}}, "along [-12-1]": {"migration_barrier_eV": {"r²SCAN": 2.62, "PBEsol": 2.42, "RPBE": 2.34}}, "segregation_energy_eV_negative_if_bound": {"r²SCAN": -1.27, "PBEsol": -1.17, "RPBE": -1.26}, "easiest_top_over_the_lowest_state_in_the_perfect_crystal_eV": {"r²SCAN": 1.35, "PBEsol": 1.26, "RPBE": 1.08}, "easiest_direction_less_the_perfect_crystal_eV": {"r²SCAN": -1.26, "PBEsol": -1.1, "RPBE": -0.89}, "agreement": "The methods agree on the sign. In r²SCAN, PBEsol and RPBE the migration barrier is lower along the interface. They span 0.37 eV, or 29% of the largest.", "with_the_segregation_energy_counted": {"about": "That difference plus the segregation energy is the change in the activation energy of the flux that this defect carries, while it's dilute and in equilibrium with the perfect crystal. A strongly bound one soon fills its sites, and then gains less. Another defect may carry more.", "easiest_direction_less_the_perfect_crystal_eV": {"r²SCAN": -2.53, "PBEsol": -2.27, "RPBE": -2.15}, "agreement": "The methods agree on the sign. In r²SCAN, PBEsol and RPBE that flux has a lower activation energy along the interface. They span 0.38 eV, or 15% of the largest."}, "log10_rates": {"about": "The common logarithm of (kT/h) exp(−E/kT), per second, with that migration barrier as E. The prefactor is assumed, and entropies and correlation are left out, so it may be off by a few powers of ten. It's for a defect that is already there.", "at_100_C": {"easiest direction": {"r²SCAN": -22.5, "PBEsol": -19.8, "RPBE": -18.7, "spread": 3.8}, "perfect crystal": {"r²SCAN": -39.5, "PBEsol": -34.7, "RPBE": -30.7, "spread": 8.8}}, "at_400_C": {"easiest direction": {"r²SCAN": -6.5, "PBEsol": -5.0, "RPBE": -4.4, "spread": 2.1}, "perfect crystal": {"r²SCAN": -15.9, "PBEsol": -13.2, "RPBE": -11.0, "spread": 4.9}}}}, "structures": {"of": "the Sc vacancy, at the interface, relaxed in r²SCAN", "cell_A": [[8.6688, 5.0049, 0.0], [-8.6688, 5.0049, 0.0], [-0.9895, 0.6145, 26.0755]], "interface_at_z_A": 13.04, "symbols": "Al Al Al Al Al Al Al Al Al Si Si Si Si O O O O O O O O Sc Sc Sc Al Al Al Al Al Al Al Al Al Al Al Al Al Al Al Al Al Al Al Al Al Al Al Al Al Al Al Al Al Al Al Al Al Al Al Al Al Al Al Al Al Al Al Al Al O O O O O O O O Si Si Si Si O O O O O O O O Si Si Si Si O O O O O O O O Si Si Si Si O O O O O O O O Si Si Si Si O O O O O O O O Al Al Al Al Al Al Sc Sc Sc Sc Sc Sc Sc Sc Sc Sc Sc Sc Sc Sc Sc Sc", "lowest_form_A": [[-0.45, 3.31, 24.2], [0.95, 0.93, 24.43], [4.86, -1.76, 24.42], [5.02, 3.24, 24.4], [6.53, 0.67, 23.71], [2.22, 3.28, 23.62], [2.31, 8.43, 23.85], [3.84, 5.72, 24.38], [-0.73, 8.46, 24.28], [2.35, 1.06, 21.57], [6.81, -1.49, 21.54], [7.24, 3.11, 21.75], [2.38, 6.01, 21.69], [2.1, 2.58, 21.96], [6.52, -0.01, 22.06], [7.32, 4.43, 22.68], [1.9, 7.37, 22.42], [2.56, 5.07, 23.05], [7.75, 2.05, 22.97], [7.21, -2.46, 22.8], [2.21, 0.18, 22.99], [6.62, 5.9, 24.07], [3.77, 0.8, 24.43], [0.77, 5.94, 24.16], [3.26, 0.98, 0.6], [4.72, -1.48, 0.65], [0.35, 1.04, 0.52], [0.37, 6.01, 0.51], [1.85, 3.56, 0.51], [6.15, 1.04, 0.62], [6.19, 6.0, 0.58], [7.57, 3.54, 0.49], [3.33, 6.0, 0.44], [6.18, -0.7, 2.92], [7.62, -3.18, 2.88], [3.26, -0.7, 2.92], [3.25, 4.33, 2.91], [4.72, 1.8, 2.95], [0.38, 4.32, 2.88], [0.39, 9.33, 2.89], [1.83, 6.82, 2.89], [6.17, 4.33, 2.94], [0.39, 2.63, 5.27], [1.83, 0.13, 5.28], [6.18, -2.38, 5.28], [6.18, 2.62, 5.28], [7.62, 0.12, 5.27], [3.27, 2.63, 5.28], [3.28, 7.62, 5.29], [4.72, 5.14, 5.3], [0.4, 7.64, 5.26], [3.28, 0.93, 7.63], [4.74, -1.59, 7.65], [0.38, 0.92, 7.67], [0.41, 5.92, 7.62], [1.84, 3.45, 7.68], [6.15, 0.91, 7.64], [6.17, 5.93, 7.66], [7.63, 3.45, 7.61], [3.3, 5.94, 7.67], [6.26, -0.79, 10.03], [7.61, -3.28, 10.12], [3.32, -0.74, 9.99], [3.3, 4.29, 10.08], [4.77, 1.74, 10.03], [0.43, 4.26, 10.06], [0.37, 9.25, 10.03], [1.84, 6.69, 10.2], [6.18, 4.27, 9.98], [3.58, 3.26, 13.79], [0.02, 5.58, 13.66], [-0.44, 0.45, 13.38], [3.88, -1.79, 13.43], [0.92, 3.11, 13.42], [5.5, 1.51, 13.39], [5.6, 6.26, 13.51], [1.07, 8.26, 13.46], [0.31, 4.24, 14.46], [4.5, 2.18, 14.5], [4.56, 7.05, 14.4], [0.28, 9.36, 14.39], [3.68, 0.88, 15.04], [7.68, -1.5, 15.08], [7.86, 3.52, 15.22], [3.44, 6.03, 14.99], [1.31, 4.59, 15.68], [5.35, 2.8, 15.7], [5.25, -2.2, 15.65], [1.2, 0.22, 15.38], [2.58, 0.58, 16.18], [6.64, -1.69, 16.3], [6.71, 3.34, 16.35], [2.56, 5.46, 16.22], [2.45, 1.87, 17.15], [6.43, -0.25, 17.0], [6.38, 4.78, 16.98], [2.1, 6.77, 17.05], [3.31, 4.43, 17.24], [7.21, 2.27, 17.44], [7.17, -2.77, 17.4], [3.02, -0.72, 17.02], [2.86, 3.13, 18.1], [6.99, 0.8, 18.1], [6.97, 5.79, 18.08], [2.7, 7.99, 17.92], [4.09, 2.75, 19.08], [-0.26, 5.32, 18.66], [-0.3, 10.16, 18.57], [4.08, 7.53, 18.63], [1.56, 3.48, 19.0], [5.89, 0.87, 19.28], [5.95, 5.85, 19.34], [1.63, 8.38, 19.04], [0.47, 4.39, 19.76], [4.9, 1.81, 20.13], [4.8, 6.85, 19.9], [0.52, 9.33, 19.69], [3.84, 0.88, 20.94], [-0.63, 3.46, 20.47], [-0.43, 8.31, 20.51], [3.71, 6.04, 20.79], [1.16, 5.38, 20.85], [5.78, 2.73, 21.15], [5.47, -2.06, 20.83], [1.23, 0.43, 20.61], [0.15, 6.8, 12.45], [6.52, 5.18, 12.54], [2.47, 8.24, 12.26], [6.35, 2.62, 12.17], [2.54, 3.07, 12.4], [9.05, -3.3, 12.34], [1.83, 8.46, 0.45], [7.6, -1.44, 0.41], [4.68, 3.48, 0.66], [4.71, 6.8, 2.92], [1.83, 1.83, 2.9], [7.62, 1.83, 2.9], [7.62, 5.14, 5.27], [4.72, 0.11, 5.28], [1.84, 5.13, 5.27], [1.84, 8.43, 7.67], [7.63, -1.58, 7.64], [4.72, 3.42, 7.64], [4.74, 6.78, 10.07], [1.9, 1.73, 10.03], [7.63, 1.73, 9.89], [4.81, -0.14, 12.36]], "top_of_the_easiest_route_A": [[-0.45, 3.31, 24.2], [0.95, 0.93, 24.43], [4.86, -1.76, 24.42], [5.02, 3.24, 24.4], [6.53, 0.67, 23.71], [2.22, 3.28, 23.62], [2.31, 8.43, 23.85], [3.84, 5.72, 24.38], [-0.73, 8.46, 24.28], [2.35, 1.06, 21.57], [6.81, -1.49, 21.54], [7.24, 3.11, 21.75], [2.38, 6.01, 21.69], [2.1, 2.58, 21.96], [6.52, -0.01, 22.06], [7.32, 4.43, 22.68], [1.9, 7.37, 22.42], [2.56, 5.07, 23.05], [7.75, 2.05, 22.97], [7.21, -2.46, 22.8], [2.21, 0.18, 22.99], [6.62, 5.9, 24.07], [3.77, 0.8, 24.43], [0.77, 5.94, 24.16], [3.26, 1.01, 0.58], [4.72, -1.45, 0.64], [0.35, 1.08, 0.5], [0.37, 6.05, 0.49], [1.85, 3.6, 0.49], [6.14, 1.07, 0.62], [6.19, 6.03, 0.56], [7.57, 3.57, 0.47], [3.33, 6.04, 0.43], [6.18, -0.65, 2.91], [7.62, -3.1, 2.85], [3.27, -0.64, 2.89], [3.26, 4.39, 2.9], [4.72, 1.85, 2.93], [0.38, 4.39, 2.86], [0.39, 9.4, 2.84], [1.84, 6.87, 2.86], [6.16, 4.39, 2.91], [0.38, 2.75, 5.21], [1.84, 0.22, 5.2], [6.18, -2.29, 5.28], [6.14, 2.7, 5.23], [7.62, 0.21, 5.26], [3.26, 2.71, 5.27], [3.3, 7.7, 5.24], [4.73, 5.23, 5.29], [0.4, 7.72, 5.18], [3.29, 1.03, 7.64], [4.74, -1.46, 7.73], [0.45, 1.14, 7.43], [0.45, 6.02, 7.63], [1.84, 3.57, 7.67], [6.15, 1.02, 7.63], [6.2, 6.03, 7.68], [7.59, 3.47, 7.42], [3.33, 6.06, 7.69], [6.26, -0.6, 10.2], [7.58, -3.17, 10.15], [3.14, -0.63, 10.1], [3.3, 4.42, 10.17], [4.71, 1.85, 9.94], [0.43, 4.39, 10.11], [0.24, 9.5, 9.36], [1.84, 6.9, 10.19], [6.22, 4.36, 10.06], [3.69, 3.25, 13.63], [-0.26, 5.53, 13.8], [-0.15, 0.52, 13.54], [4.14, -1.76, 13.56], [0.96, 3.23, 13.55], [5.14, 1.03, 13.24], [5.28, 5.86, 13.49], [0.77, 8.18, 13.58], [0.18, 4.24, 14.61], [4.35, 1.94, 14.37], [4.48, 6.91, 14.39], [0.17, 9.32, 14.6], [3.23, 0.95, 14.95], [7.64, -1.7, 15.14], [7.51, 3.66, 15.2], [3.19, 6.05, 14.95], [1.11, 4.68, 15.84], [5.22, 2.5, 15.59], [5.27, -2.62, 15.73], [1.04, -0.09, 15.81], [2.46, 0.5, 16.31], [6.61, -2.0, 16.36], [6.51, 3.14, 16.34], [2.45, 5.48, 16.27], [2.38, 1.79, 17.27], [6.39, -0.61, 17.14], [6.14, 4.42, 17.24], [2.11, 6.78, 17.17], [3.24, 4.36, 17.16], [7.15, 1.96, 17.22], [7.21, -3.12, 17.37], [3.18, -0.74, 17.06], [2.84, 3.1, 18.12], [6.94, 0.6, 18.07], [6.92, 5.51, 18.16], [2.82, 7.98, 17.97], [4.11, 2.75, 19.06], [-0.28, 5.27, 18.67], [-0.32, 9.91, 18.58], [4.19, 7.45, 18.62], [1.59, 3.5, 19.05], [5.86, 0.82, 19.24], [6.0, 5.76, 19.47], [1.8, 8.4, 19.14], [0.47, 4.38, 19.79], [4.91, 1.79, 20.1], [4.85, 6.79, 19.94], [0.58, 9.26, 19.74], [3.83, 0.89, 20.92], [-0.63, 3.44, 20.48], [-0.34, 8.23, 20.58], [3.71, 6.02, 20.8], [1.14, 5.39, 20.86], [5.81, 2.72, 21.1], [5.47, -2.08, 20.86], [1.2, 0.45, 20.61], [0.13, 6.66, 12.57], [4.95, 4.44, 12.55], [4.62, -0.58, 12.38], [6.2, 2.21, 12.09], [2.41, 3.16, 12.35], [8.86, -3.05, 12.48], [1.83, 8.49, 0.43], [7.6, -1.4, 0.4], [4.68, 3.51, 0.65], [4.72, 6.86, 2.91], [1.83, 1.89, 2.87], [7.61, 1.89, 2.87], [7.61, 5.23, 5.19], [4.72, 0.18, 5.3], [1.85, 5.23, 5.27], [1.88, 8.53, 7.5], [7.62, -1.45, 7.68], [4.72, 3.55, 7.64], [4.74, 6.91, 10.14], [1.77, 1.85, 10.0], [7.7, 1.9, 9.86], [0.23, 9.27, 11.87]]}, "run_times": ["search for forms and paths on the learned potential PET-MAD (147 atoms): 12,684 s on 16 vCPUs (AMD EPYC).", "r²SCAN relaxations of forms, paths and saddles in the DFT code, 54 runs (107 to 147 atoms): 91 to 11,762 s each on 8 vCPUs (AMD EPYC, AMD EPYC 9755, Intel Xeon).", "search for forms and paths on the learned potential PET-MAD, 17 runs (107 to 147 atoms): 4 to 6,442 s each on 8 vCPUs (AMD EPYC, Intel Xeon).", "r²SCAN single point, with a search for lower electronic states, in the DFT code, 17 runs (147 atoms): 31 to 50 s each on one H100.", "PBEsol stresses of the perfect crystal, for its lattice, in the DFT code (4 atoms): 5 s on 16 vCPUs (AMD EPYC).", "PBEsol single point, with a search for lower electronic states, in the DFT code, 2 runs (147 atoms): 19 to 20 s each on one H100.", "RPBE stresses of the perfect crystal, for its lattice, in the DFT code (4 atoms): 5 s on 16 vCPUs (AMD EPYC).", "RPBE single point, with a search for lower electronic states, in the DFT code, 2 runs (147 atoms): 19 to 23 s each on one H100.", "r²SCAN single point, with a search for lower electronic states, in the DFT code (148 atoms): 692 s on 16 vCPUs (AMD EPYC).", "PBEsol single point, with a search for lower electronic states, in the DFT code (148 atoms): 256 s on 16 vCPUs (AMD EPYC).", "RPBE single point, with a search for lower electronic states, in the DFT code (148 atoms): 283 s on 16 vCPUs (AMD EPYC).", "r²SCAN single point, with a search for lower electronic states, in the DFT code, 13 runs (107 to 108 atoms): 303 to 821 s each on 8 vCPUs (AMD EPYC, Intel Xeon).", "PBEsol single point, with a search for lower electronic states, in the DFT code, 3 runs (107 to 108 atoms): 98 to 181 s each on 8 vCPUs (AMD EPYC, Intel Xeon).", "RPBE single point, with a search for lower electronic states, in the DFT code, 3 runs (107 to 108 atoms): 138 to 258 s each on 8 vCPUs (AMD EPYC)."]}